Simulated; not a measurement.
{"material": "R-3c InF₃(01-12) on P-3m1 MgAl₂C₂(0001)", "family": "junctions of semiconductors and insulators", "design": {"substrate": "MgAl2C2", "film": "InF3", "fit": 1}, "method": "One abrupt interface between two stoichiometric slabs in vacuum, at 0 K, with the film strained to the substrate. Each crystal was relaxed beforehand in r²SCAN+rVV10 in VASP. The learned potential PET-MAD ranked its faces and endings, and with D3 chose the arrangement, and but for a ferromagnet set the film's thinning and inner displacements and each slab's far face, which DFT holds as they are. r²SCAN+rVV10 in our DFT code (PAW, 480 eV, dipole correction) relaxed up to 6 Å on each side of the interface, and the same atoms of each slab alone, for up to three pairs of endings. The values are those of the pair with the highest work of separation less what its two cuts cost in the potential. Band edges are those of the unstrained bulk crystals in HSE06, plus any spin–orbit shift from r²SCAN in VASP, lined up by the atoms' potentials in each slab's middle, and followed to the interface along any field there.", "check_against_measurements": {"summary": "The valence offsets were compared with published measurements on 103 pairs, whatever face was measured, and the conduction offsets on 40, many of them derived from measured gaps. They were 0.91 and 0.93 eV off (root mean square). Half of the valence offsets were within 0.38 eV, but 19 missed by over 1 eV, and the worst by 3.9 eV. Sorted afterwards, those with a face that is said to be made neutral by a partly filled plane, or with a warning of a field, did no better than predicting no change, and those with a gap of over 6 eV were about 1.2 eV off. The work and the dipole are unchecked. About a fifth of the library was added after this comparison: most of its magnets, ordered alloys and semimetals, every crystal of over 24 atoms, and those with Pr, Nd or a noble gas.", "properties": {"valence offset": {"bar": "missed, with a mean error in a change of 0.92 eV, against a bar of 0.35 and 1.76 for predicting no change", "least_change_taken_as_resolved": "0.95 eV"}, "conduction offset": {"bar": "missed, with a mean error in a change of 0.70 eV, against a bar of 0.35 and 1.42 for predicting no change", "least_change_taken_as_resolved": "0.95 eV"}}}, "warnings": ["Nothing tests whether the two crystals would react, or whether this interface could be grown. Other faces, endings or oxygen contents can give very different values."], "caution": "Some of these results are doubtful; see the notes after them.", "substrate": {"formula": "MgAl2C2", "space_group": "P-3m1", "lattice_lengths_A": [3.366, 3.366, 5.76], "face": "(0001)", "cells_in_the_ending": 1, "outer_planes_before_relaxing": "Al, C at 0.5 Å, Mg at 2.0 Å", "hse06_gap_eV": 2.53, "spin_orbit_coupling_included": false, "bare_ionisation_energy_eV": 4.26, "bare_electron_affinity_eV": 1.74}, "film": {"formula": "InF3", "space_group": "R-3c", "lattice_lengths_A": [5.083, 5.083, 14.821], "face": "(01-12)", "cells_in_the_ending": 1, "outer_planes_before_relaxing": "F, F₂ at 1.3 Å, In₂ at 1.9 Å, F₂ at 2.5 Å", "hse06_gap_eV": 6.44, "spin_orbit_coupling_included": true, "bare_ionisation_energy_eV": 10.69, "bare_electron_affinity_eV": 4.26}, "fit": "2 cells of InF₃(01-12) on 6 of MgAl₂C₂(0001), with [01-1-1] along [1-100], in 58.9 Å² and 200 atoms; the film is strained by +1.5% and −0.7% in the plane and +0.7% along its normal", "values": {"valence_offset_eV": -5.99, "conduction_offset_eV": -2.08, "work_of_separation_J_per_m2": 1.29, "shortest_distance_across_A": 1.83, "interface_dipole_eV": 0.44, "alignment": "staggered (type II), with the lower conduction edge in InF₃ and the higher valence edge in MgAl₂C₂"}, "standard_errors": {"valence_offset_eV": 0.2, "conduction_offset_eV": 0.2}, "definitions": {"valence_offset_eV": "The film's valence edge less the substrate's.", "conduction_offset_eV": "The film's conduction edge less the substrate's.", "work_of_separation_J_per_m2": "The energy to part the interface into two relaxed slabs, with the film still strained.", "shortest_distance_across_A": "The shortest distance between an atom of the substrate and one of the film.", "interface_dipole_eV": "How far joining raises the film's levels against the substrate's, from where a common vacuum level puts them.", "standard_errors": "Rough allowances for tied endings, a field in a slab or charge in r²SCAN's bands. They aren't statistical, and leave out the method's own error."}, "search": ["the learned potential PET-MAD, with D3's dispersion, relaxed 32 placings, and has a work of separation of 1.70 J/m² for this one", "MgAl₂C₂ ends, before relaxing and in one cell of its face, in Al, C at 0.5 Å, Mg at 2.0 Å", "InF₃ ends, before relaxing and in one cell of its face, in F, F₂ at 1.3 Å, In₂ at 1.9 Å, F₂ at 2.5 Å"], "other_endings": [], "bonding": "shortest distance across 1.83 Å (F–Al, the film's atom first); contacts within 1.17 times their covalent radii and 0.7 Å of both atoms' shortest: F–Al 10.2 per nm² at 1.83–1.96 Å, In–C 1.7 per nm² at 2.17 Å", "structure": {"cell_A": [[0.0, 5.83, 0.0], [-10.099, 0.0, 0.0], [0.0, 0.0, 56.0]], "symbols": "Al C Mg C Al Al C Mg C Al Al C Mg C Al Al C Mg C Al Al C Mg C Al Al C Mg C Al Al C Mg C Al Al C Mg C Al Al C Mg C Al Al C Mg C Al Al C Mg C Al Al C Mg C Al Al C Mg C Al Al C Mg C Al Al C Mg C Al Al C Mg C Al Al C Mg C Al Al C Mg C Al Al C Mg C Al Al C Mg C Al Al C Mg C Al Al C Mg C Al Al C Mg C Al Al C Mg C Al F F F In In F F F F F F In In F F F F F F In In F F F F F F In In F F F F F F In In F F F F F F In In F F F F F F In In F F F F F F In In F F F F F F In In F F F F F F In In F F F", "substrate_atoms": 120, "positions_from_the_learned_potential_A": [[-5.05, 0.98, 7.41], [-6.73, 1.95, 7.84], [-6.73, 0.0, 9.43], [-5.05, 0.97, 10.98], [-6.73, 1.94, 11.44], [-5.05, 0.97, 13.18], [-6.73, 1.94, 13.64], [-6.73, 5.83, 15.19], [-5.05, 0.97, 16.75], [-6.73, 1.94, 17.21], [-5.05, 0.97, 18.94], [-6.73, 1.94, 19.4], [-6.73, 5.83, 20.95], [-5.05, 0.97, 22.51], [-6.73, 1.94, 22.97], [-5.05, 0.96, 24.71], [-6.73, 1.94, 25.11], [-6.69, 5.82, 26.77], [-5.03, 0.98, 28.16], [-6.7, 1.97, 28.8], [-6.73, 3.89, 7.41], [-8.42, 4.86, 7.84], [-8.41, 2.92, 9.43], [-6.73, 3.89, 10.98], [-8.42, 4.86, 11.44], [-6.73, 3.89, 13.18], [-8.42, 4.86, 13.64], [-8.42, 2.92, 15.19], [-6.73, 3.89, 16.75], [-8.42, 4.86, 17.21], [-6.73, 3.89, 18.94], [-8.42, 4.86, 19.4], [-8.42, 2.92, 20.95], [-6.73, 3.89, 22.51], [-8.42, 4.86, 22.97], [-6.74, 3.89, 24.72], [-8.42, 4.86, 25.12], [-8.4, 2.89, 26.8], [-6.73, 3.89, 28.16], [-8.41, 4.87, 28.71], [-1.68, 0.98, 7.41], [-3.37, 1.95, 7.84], [-3.37, 0.0, 9.43], [-1.68, 0.97, 10.98], [-3.37, 1.94, 11.44], [-1.68, 0.97, 13.18], [-3.37, 1.94, 13.64], [-3.37, 5.83, 15.19], [-1.68, 0.97, 16.75], [-3.37, 1.94, 17.21], [-1.68, 0.97, 18.94], [-3.37, 1.94, 19.4], [-3.37, 5.83, 20.95], [-1.68, 0.97, 22.51], [-3.37, 1.94, 22.97], [-1.68, 0.96, 24.71], [-3.36, 1.95, 25.15], [-3.37, 0.23, 26.75], [-1.7, 0.96, 28.23], [-3.38, 1.83, 28.95], [-3.37, 3.89, 7.41], [-5.05, 4.86, 7.84], [-5.05, 2.92, 9.43], [-3.37, 3.89, 10.98], [-5.05, 4.86, 11.44], [-3.37, 3.89, 13.18], [-5.05, 4.86, 13.64], [-5.05, 2.92, 15.19], [-3.37, 3.89, 16.75], [-5.05, 4.86, 17.21], [-3.37, 3.89, 18.94], [-5.05, 4.86, 19.4], [-5.05, 2.92, 20.95], [-3.37, 3.89, 22.51], [-5.05, 4.86, 22.97], [-3.36, 3.89, 24.76], [-5.04, 4.85, 25.14], [-5.22, 2.85, 26.73], [-3.42, 3.9, 29.22], [-5.19, 4.94, 28.91], [-8.42, 0.98, 7.41], [-0.0, 1.95, 7.84], [-10.1, 0.0, 9.43], [-8.41, 0.97, 10.98], [-0.0, 1.94, 11.44], [-8.42, 0.97, 13.18], [0.0, 1.94, 13.64], [0.0, 0.0, 15.19], [-8.42, 0.97, 16.75], [0.0, 1.94, 17.21], [-8.42, 0.97, 18.94], [0.0, 1.94, 19.4], [0.0, 0.0, 20.95], [-8.42, 0.97, 22.51], [0.0, 1.94, 22.97], [-8.42, 0.97, 24.74], [-0.0, 1.95, 25.13], [-0.06, 5.8, 26.8], [-8.4, 0.99, 28.26], [-10.1, 1.92, 28.83], [-0.0, 3.89, 7.41], [-1.68, 4.86, 7.84], [-1.68, 2.92, 9.43], [-10.1, 3.89, 10.98], [-1.68, 4.86, 11.44], [-10.1, 3.89, 13.18], [-1.68, 4.86, 13.64], [-1.68, 2.92, 15.19], [-10.1, 3.89, 16.75], [-1.68, 4.86, 17.21], [-10.1, 3.89, 18.94], [-1.68, 4.86, 19.4], [-1.68, 2.92, 20.95], [-10.1, 3.89, 22.51], [-1.68, 4.86, 22.97], [-10.09, 3.89, 24.72], [-1.68, 4.85, 25.17], [-1.5, 2.82, 26.75], [-0.03, 3.87, 28.26], [-1.61, 4.9, 28.97], [-0.21, 3.75, 48.59], [-2.79, 2.79, 47.31], [-2.08, 5.73, 47.4], [-1.07, 3.93, 46.86], [-8.62, 1.05, 46.61], [-9.58, 5.15, 46.15], [-0.24, 2.07, 46.2], [-2.71, 1.29, 44.77], [-1.78, 4.19, 44.89], [-0.18, 0.43, 43.51], [-9.52, 3.35, 43.52], [-8.65, 1.55, 42.93], [-1.07, 4.47, 42.93], [-1.95, 2.67, 42.34], [-2.72, 5.58, 42.34], [-0.31, 4.79, 41.02], [-9.41, 1.87, 41.02], [-2.72, 3.99, 39.71], [-1.95, 1.07, 39.71], [-1.07, 5.1, 39.12], [-8.65, 2.19, 39.12], [-9.52, 0.39, 38.53], [-0.2, 3.3, 38.53], [-2.83, 2.5, 37.21], [-1.84, 5.42, 37.21], [-0.2, 1.7, 35.9], [-9.52, 4.62, 35.9], [-8.62, 2.84, 35.37], [-1.04, 5.75, 35.4], [-2.07, 4.08, 34.75], [-2.47, 1.26, 34.41], [-0.41, 5.83, 33.31], [-9.95, 2.99, 33.76], [-3.18, 5.37, 32.6], [-1.78, 3.07, 32.21], [-1.82, 1.01, 32.19], [-9.68, 3.78, 31.89], [-0.21, 1.94, 30.72], [-1.03, 5.18, 30.85], [-3.35, 1.37, 30.77], [-5.26, 3.75, 48.59], [-7.84, 2.79, 47.31], [-7.13, 5.73, 47.4], [-6.12, 3.93, 46.86], [-3.57, 1.05, 46.61], [-4.54, 5.15, 46.15], [-5.28, 2.07, 46.2], [-7.76, 1.29, 44.77], [-6.83, 4.19, 44.89], [-5.23, 0.43, 43.51], [-4.47, 3.35, 43.52], [-3.6, 1.55, 42.93], [-6.12, 4.47, 42.93], [-7.0, 2.67, 42.34], [-7.77, 5.58, 42.34], [-5.36, 4.79, 41.02], [-4.36, 1.87, 41.02], [-7.77, 3.99, 39.71], [-7.0, 1.07, 39.71], [-6.12, 5.1, 39.12], [-3.6, 2.19, 39.12], [-4.47, 0.39, 38.53], [-5.25, 3.3, 38.53], [-7.88, 2.5, 37.21], [-6.89, 5.42, 37.21], [-5.25, 1.7, 35.9], [-4.47, 4.62, 35.9], [-3.62, 2.85, 35.32], [-6.15, 5.73, 35.37], [-6.89, 3.84, 34.82], [-7.78, 1.05, 34.67], [-5.63, 0.27, 33.36], [-4.28, 2.95, 33.2], [-8.19, 4.91, 32.91], [-8.24, 2.17, 32.15], [-7.08, 0.51, 31.91], [-3.75, 3.8, 31.34], [-6.31, 1.96, 30.6], [-5.69, 5.13, 30.79], [-8.42, 4.94, 30.56]], "relaxed_positions_A": [[-5.05, 0.98, 7.41], [-6.73, 1.95, 7.84], [-6.73, 0.0, 9.43], [-5.05, 0.97, 10.98], [-6.73, 1.94, 11.44], [-5.05, 0.97, 13.18], [-6.73, 1.94, 13.64], [-6.73, 5.83, 15.19], [-5.05, 0.97, 16.75], [-6.73, 1.94, 17.21], [-5.05, 0.97, 18.94], [-6.73, 1.94, 19.4], [-6.73, 5.83, 20.95], [-5.05, 0.97, 22.51], [-6.73, 1.94, 22.97], [-5.05, 0.96, 24.7], [-6.73, 1.95, 25.12], [-6.69, 5.82, 26.76], [-5.03, 0.97, 28.15], [-6.69, 1.96, 28.8], [-6.73, 3.89, 7.41], [-8.42, 4.86, 7.84], [-8.41, 2.92, 9.43], [-6.73, 3.89, 10.98], [-8.42, 4.86, 11.44], [-6.73, 3.89, 13.18], [-8.42, 4.86, 13.64], [-8.42, 2.92, 15.19], [-6.73, 3.89, 16.75], [-8.42, 4.86, 17.21], [-6.73, 3.89, 18.94], [-8.42, 4.86, 19.4], [-8.42, 2.92, 20.95], [-6.73, 3.89, 22.51], [-8.42, 4.86, 22.97], [-6.74, 3.89, 24.71], [-8.42, 4.86, 25.14], [-8.39, 2.87, 26.8], [-6.72, 3.88, 28.15], [-8.38, 4.87, 28.72], [-1.68, 0.98, 7.41], [-3.37, 1.95, 7.84], [-3.37, 0.0, 9.43], [-1.68, 0.97, 10.98], [-3.37, 1.94, 11.44], [-1.68, 0.97, 13.18], [-3.37, 1.94, 13.64], [-3.37, 5.83, 15.19], [-1.68, 0.97, 16.75], [-3.37, 1.94, 17.21], [-1.68, 0.97, 18.94], [-3.37, 1.94, 19.4], [-3.37, 5.83, 20.95], [-1.68, 0.97, 22.51], [-3.37, 1.94, 22.97], [-1.68, 0.97, 24.71], [-3.36, 1.95, 25.16], [-3.37, 0.23, 26.75], [-1.71, 0.96, 28.24], [-3.4, 1.82, 28.96], [-3.37, 3.89, 7.41], [-5.05, 4.86, 7.84], [-5.05, 2.92, 9.43], [-3.37, 3.89, 10.98], [-5.05, 4.86, 11.44], [-3.37, 3.89, 13.18], [-5.05, 4.86, 13.64], [-5.05, 2.92, 15.19], [-3.37, 3.89, 16.75], [-5.05, 4.86, 17.21], [-3.37, 3.89, 18.94], [-5.05, 4.86, 19.4], [-5.05, 2.92, 20.95], [-3.37, 3.89, 22.51], [-5.05, 4.86, 22.97], [-3.36, 3.89, 24.76], [-5.05, 4.85, 25.15], [-5.22, 2.84, 26.72], [-3.42, 3.89, 29.18], [-5.18, 4.93, 28.9], [-8.42, 0.98, 7.41], [-0.0, 1.95, 7.84], [-10.1, 0.0, 9.43], [-8.41, 0.97, 10.98], [-0.0, 1.94, 11.44], [-8.42, 0.97, 13.18], [0.0, 1.94, 13.64], [0.0, 0.0, 15.19], [-8.42, 0.97, 16.75], [0.0, 1.94, 17.21], [-8.42, 0.97, 18.94], [0.0, 1.94, 19.4], [0.0, 0.0, 20.95], [-8.42, 0.97, 22.51], [0.0, 1.94, 22.97], [-8.42, 0.97, 24.73], [-0.0, 1.95, 25.15], [-0.05, 5.83, 26.8], [-8.39, 0.99, 28.22], [-10.09, 1.88, 28.87], [-0.0, 3.89, 7.41], [-1.68, 4.86, 7.84], [-1.68, 2.92, 9.43], [-10.1, 3.89, 10.98], [-1.68, 4.86, 11.44], [-10.1, 3.89, 13.18], [-1.68, 4.86, 13.64], [-1.68, 2.92, 15.19], [-10.1, 3.89, 16.75], [-1.68, 4.86, 17.21], [-10.1, 3.89, 18.94], [-1.68, 4.86, 19.4], [-1.68, 2.92, 20.95], [-10.1, 3.89, 22.51], [-1.68, 4.86, 22.97], [-10.09, 3.89, 24.72], [-1.68, 4.86, 25.19], [-1.5, 2.81, 26.77], [-0.02, 3.85, 28.36], [-1.63, 4.9, 29.0], [-0.21, 3.79, 48.6], [-2.79, 2.84, 47.32], [-2.09, 5.78, 47.41], [-1.08, 3.98, 46.87], [-8.62, 1.1, 46.62], [-9.59, 5.2, 46.16], [-0.24, 2.12, 46.21], [-2.72, 1.34, 44.78], [-1.79, 4.24, 44.9], [-0.19, 0.48, 43.52], [-9.53, 3.39, 43.53], [-8.65, 1.6, 42.94], [-1.08, 4.52, 42.94], [-1.95, 2.72, 42.35], [-2.73, 5.63, 42.35], [-0.32, 4.83, 41.03], [-9.42, 1.92, 41.03], [-2.73, 4.03, 39.72], [-1.96, 1.12, 39.72], [-1.08, 5.15, 39.13], [-8.65, 2.24, 39.13], [-9.53, 0.44, 38.54], [-0.21, 3.35, 38.54], [-2.84, 2.55, 37.22], [-1.85, 5.47, 37.22], [-0.2, 1.75, 35.91], [-9.53, 4.67, 35.91], [-8.64, 2.88, 35.31], [-1.04, 5.8, 35.36], [-2.06, 4.1, 34.81], [-2.52, 1.27, 34.46], [-0.39, 5.95, 33.34], [-9.96, 3.12, 33.73], [-3.19, 5.36, 32.63], [-1.82, 3.02, 32.19], [-1.81, 0.96, 32.11], [-9.59, 3.7, 31.76], [-0.15, 1.76, 30.77], [-1.11, 5.16, 30.85], [-3.43, 1.37, 30.78], [-5.26, 3.79, 48.6], [-7.84, 2.84, 47.32], [-7.14, 5.78, 47.41], [-6.13, 3.98, 46.87], [-3.57, 1.1, 46.62], [-4.54, 5.2, 46.16], [-5.29, 2.12, 46.21], [-7.77, 1.34, 44.78], [-6.84, 4.24, 44.9], [-5.24, 0.48, 43.52], [-4.48, 3.39, 43.53], [-3.6, 1.6, 42.94], [-6.13, 4.52, 42.94], [-7.0, 2.72, 42.35], [-7.78, 5.63, 42.35], [-5.37, 4.83, 41.03], [-4.37, 1.92, 41.03], [-7.78, 4.03, 39.72], [-7.01, 1.12, 39.72], [-6.13, 5.15, 39.13], [-3.6, 2.24, 39.13], [-4.48, 0.44, 38.54], [-5.26, 3.35, 38.54], [-7.89, 2.55, 37.22], [-6.9, 5.47, 37.22], [-5.25, 1.75, 35.91], [-4.48, 4.67, 35.91], [-3.65, 2.89, 35.27], [-6.15, 5.77, 35.35], [-6.86, 3.85, 34.9], [-7.84, 1.03, 34.79], [-5.64, 0.35, 33.37], [-4.35, 3.02, 33.22], [-8.14, 4.87, 32.91], [-8.17, 2.15, 32.32], [-7.07, 0.48, 31.88], [-3.74, 3.8, 31.33], [-6.33, 1.98, 30.6], [-5.64, 5.11, 30.81], [-8.37, 5.1, 30.55]], "largest_force_eV_per_A": 0.072}, "notes_on_the_results": {"known_limit": "An outer plane is only partly filled on InF₃(01-12) (which keeps F of a plane of F₂). Such a face's bare levels may be far from a real surface's, and so may the line-up where the crystals hardly bond. The comparison with measurements didn't count these among its partly filled polar planes. The crystals have begun to react or mix, which the values include, where atoms have lost at least half of their shortest bonds to their own crystal and are bonded to the other: 1 F of InF₃ (from In to Al). Our DFT code often warns that a k-mesh, which is shifted off Γ, lacks the crystal's symmetry. For 107 bulk crystals with that warning, the HSE06 gaps were within 0.1 eV of VASP's. Its effect on the slabs is untested.", "warnings": ["The slab of InF₃ carries a field, by which its levels are put 0.20 eV lower at the interface than in its middle. The values are less sure for that.", "In r²SCAN's narrower gaps the two crystals' bands overlap, so charge that passes between them may make the offsets too small.", "The interface has rearranged, moving an atom of F in InF₃ by 2.4 Å. The work includes that, and another search could end elsewhere."]}, "run_times": ["structure search with the learned potential PET-MAD and D3 (200 atoms): 549 s on 16 vCPUs (AMD EPYC).", "r²SCAN+rVV10 potentials and edges of a bulk crystal in our DFT code, 2 runs (5 to 8 atoms): 4 to 10 s each on 16 vCPUs (AMD EPYC).", "HSE06 band edges of a bulk crystal in our DFT code, 2 runs (5 to 8 atoms): 6 to 8 s each on 16 vCPUs (AMD EPYC, Intel Xeon).", "r²SCAN+rVV10 relaxation of a slab in our DFT code, 3 runs (80 to 200 atoms): 176 to 898 s each on 16 vCPUs (Intel Xeon).", "r²SCAN+rVV10 single point of a slab in our DFT code, 3 runs (80 to 200 atoms): 30 to 286 s each on 16 vCPUs (AMD EPYC, Intel Xeon)."]}